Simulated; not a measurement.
{"formula": "Ba3Pt2ZrO9", "space_group": "P6_3/mmc", "property": "Bader charges", "method": {"name": "r²SCAN, with Bader's analysis of the density", "program": "our DFT code", "known_error": "In our tests on over 100 crystals, our DFT code's and VASP's mean charges of an element differed by 0.01 e in the median, and by about 0.3 e at most, in perchlorates, where our DFT code's match a calculation with all the electrons."}, "notes": ["Sites are numbered by element in the order of the structure's list, and are given only where an element's atoms differ by 0.05 e or more.", "A Bader charge is not an oxidation state: in a salt it's usually smaller, and in an alloy it also counts how the atoms share the space.", "Our own script averages the atoms' charges, and gives any maximum of the density on a bond between two like atoms of a non-metal or metalloid to those atoms.", "The values leave out spin–orbit coupling.", "The remaining notes are on the crystal's structure and ground state.", "In our tests on compounds of Rh, Ir, Pd, Pt or Au with oxygen or a halogen, the gap in r²SCAN was typically 30 to 50% narrower than HSE06's, which may itself be too wide.", "With spin–orbit coupling a gap in r²SCAN is usually too narrow, so it needn't be nearer the real one than the gap without."], "caution": "The crystal's structure or ground state is in some doubt; see the notes after the results.", "values": {"mean_charges_e": {"Ba": 1.62, "Pt": 1.56, "Zr": 2.61, "O": -1.18}, "charges_of_unlike_sites_e": {"O1": -1.04, "O2": -1.24}, "mean_basin_volumes_Å3": {"Ba": 22.5, "Pt": 12.1, "Zr": 9.7, "O": 12.6}}, "structure": {"cell": {"a": 5.809, "c": 14.701}, "sites": [["Ba", "2b", 0, 0, 0.25], ["Ba", "4f", "1/3", "2/3", 0.0907], ["Pt", "4f", "1/3", "2/3", 0.6575], ["Zr", "2a", 0, 0, 0], ["O", "6h", 0.516, 0.032, 0.25], ["O", "12k", 0.1686, 0.3372, 0.5805]], "relaxed_in": "r²SCAN", "starting_structure": "a guess, made by putting other elements into another crystal's structure, and relaxing or resizing it with learned potentials"}, "ground_state": {"method": "r²SCAN", "program": "our DFT code", "energy_above_hull_meV_per_atom": 0, "magnetic_order": "none"}, "notes_on_the_results": {"notes": ["The remaining notes are on the crystal's structure and ground state.", "The ground state's band edges weren't searched for again with spin–orbit coupling, so its gap with that may be too wide."]}, "run_times": {"this_property": ["Our DFT code, r²SCAN single point with Bader charges (30 atoms, 147 k-points): 13 s on 16 vCPUs (Intel Xeon)."]}}